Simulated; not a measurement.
{"material": "F-43m BN(100) on Fd-3m Gd₂Ti₂O₇(100)", "family": "junctions of semiconductors and insulators", "design": {"substrate": "Gd2Ti2O7", "film": "BN F-43m", "fit": 1}, "method": "One abrupt interface between two stoichiometric slabs in vacuum, at 0 K, with the film strained to the substrate. Indices are on the axes of each space group's standard setting. Each crystal was relaxed beforehand in r²SCAN+rVV10 in VASP. The learned potential PET-MAD ranked its faces and endings, and with D3 chose the arrangement, and but for magnetic metals and some other magnets set the film's thinning and inner displacements and each slab's far face, which DFT holds as they are. r²SCAN+rVV10 in our DFT code (PAW, 480 eV, dipole correction) relaxed up to 6 Å on each side of the interface, and the same atoms of each slab alone, for up to three pairs of endings. The values are those of the pair with the highest work of separation less the cost of its two cuts, which is the potential's less what the bare slabs gain in DFT. Band edges are those of the unstrained bulk crystals in HSE06, plus any spin–orbit shift from r²SCAN in VASP, lined up by the atoms' potentials in each slab's middle, and followed to the interface along any field there.", "check_against_measurements": {"summary": "The valence offsets were compared with published measurements on 103 pairs, whatever face was measured, and the conduction offsets on 40, many of them derived from measured gaps. They were 0.91 and 0.93 eV off (root mean square). Half of the valence offsets were within 0.38 eV, but 19 missed by over 1 eV, and the worst by 3.9 eV. Sorted afterwards, those with a face that is said to be made neutral by a partly filled plane, or with a warning of a field, did no better than predicting no change, and those with a gap of over 6 eV were about 1.2 eV off. The work and the dipole are unchecked. About a fifth of the library was added after this comparison: most of its magnets, ordered alloys and semimetals, every crystal of over 24 atoms, and those with Pr, Nd or a noble gas.", "properties": {"valence offset": {"bar": "missed, with a mean error in a change of 0.92 eV, against a bar of 0.35 and 1.76 for predicting no change", "least_change_taken_as_resolved": "0.95 eV"}, "conduction offset": {"bar": "missed, with a mean error in a change of 0.70 eV, against a bar of 0.35 and 1.42 for predicting no change", "least_change_taken_as_resolved": "0.95 eV"}}}, "known_limit": "Where our DFT code holds a lanthanide's 4f shell in the core, it uses pslibrary's PAW files with an added f projector. That projector was set by agreement with VASP, so a repeat in VASP isn't wholly independent. Our DFT code often warns that a k-mesh, which is shifted off Γ, lacks the crystal's symmetry. For 107 bulk crystals with that warning, the HSE06 gaps were within 0.1 eV of VASP's. Its effect on the slabs is untested.", "warnings": ["The 4f electrons of Gd are held in the core, as for a trivalent atom, by pslibrary's PAW files with an added f projector that was set by agreement with VASP.", "Nothing tests how far the two crystals would react in time, or whether this interface could be grown. Other faces, endings or oxygen contents can give very different values."], "caution": "Some of these results are doubtful; see the notes after them.", "substrate": {"formula": "Gd2Ti2O7", "space_group": "Fd-3m", "lattice_lengths_A": [10.132, 10.132, 10.132], "face": "(100)", "cells_in_the_ending": 1, "outer_planes_before_relaxing": "O₂, GdTi at 1.3 Å, O at 2.1 Å, O₃ at 2.5 Å (the cut goes through a plane of O₅, and leaves it partly filled, with O₂)", "on_the_relaxed_bare_face": "each element's outermost atom lies at a depth of 0.0 Å for O, 0.9 Å for Gd and 0.9 Å for Ti", "hse06_gap_eV": 4.49, "r2scan_rvv10_gap_without_spin_orbit_coupling_eV": 3.29, "spin_orbit_coupling_included": true, "bare_ionisation_energy_eV": 8.91, "bare_electron_affinity_eV": 4.42}, "film": {"formula": "BN", "space_group": "F-43m", "lattice_lengths_A": [3.611, 3.611, 3.611], "face": "(100)", "cells_in_the_ending": 2, "outer_planes_before_relaxing": "N, B₂ at 0.9 Å, N₂ at 1.8 Å, B₂ at 2.7 Å", "on_the_relaxed_bare_face": "each element's outermost atom lies at a depth of 0.0 Å for N and 0.9 Å for B", "note": "The lattice lengths are the unstrained crystal's, and the bare levels the strained film's.", "hse06_gap_eV": 5.79, "r2scan_rvv10_gap_without_spin_orbit_coupling_eV": 4.96, "spin_orbit_coupling_included": false, "bare_ionisation_energy_eV": 10.2, "bare_electron_affinity_eV": 4.41}, "fit": "8 cells of BN(100) on 1 of Gd₂Ti₂O₇(100), with [001] along [011], in 51.3 Å² and 216 atoms; the film is strained by −0.8% and −0.8% in the plane and +0.4% along its normal", "values": {"valence_offset_eV": 1.82, "conduction_offset_eV": 3.12, "work_of_separation_J_per_m2": 3.09, "shortest_distance_across_A": 1.43, "interface_dipole_eV": 3.11, "alignment": "staggered (type II), with the lower conduction edge in Gd₂Ti₂O₇ and the higher valence edge in BN"}, "standard_errors": {"work_of_separation_J_per_m2": 0.22, "valence_offset_eV": 0.47, "conduction_offset_eV": 0.47, "interface_dipole_eV": 1.54, "shortest_distance_across_A": 0.03}, "definitions": {"valence_offset_eV": "The film's valence edge less the substrate's.", "conduction_offset_eV": "The film's conduction edge less the substrate's.", "work_of_separation_J_per_m2": "The energy to part the interface into two relaxed slabs, with the film still strained.", "shortest_distance_across_A": "The shortest distance between an atom of the substrate and one of the film.", "interface_dipole_eV": "How far joining raises the film's levels against the substrate's, from where a common vacuum level puts them.", "standard_errors": "Rough allowances for tied endings, a field in a slab, charge in r²SCAN's bands or a semimetal's gap on the k-mesh. They aren't statistical, and leave out the method's own error."}, "search": ["the learned potential PET-MAD, with D3's dispersion, relaxed 48 placings of 4 pairs of endings, and has a work of separation of 3.17 J/m² for this one", "Gd₂Ti₂O₇ ends, before relaxing and in one cell of its face, in O₂, GdTi at 1.3 Å, O at 2.1 Å, O₃ at 2.5 Å (the cut goes through a plane of O₅, and leaves it partly filled, with O₂)", "BN(100) is made neutral by a partly filled outer plane, and ends, before relaxing and in 2 cells of its face, in N, B₂ at 0.9 Å, N₂ at 1.8 Å, B₂ at 2.7 Å", "the potential has no spin, and was given Y in place of Gd"], "other_endings": ["in the same DFT with Gd₂Ti₂O₇ ending in O, GdTi at 1.3 Å, O at 2.1 Å, O₄ at 2.5 Å (the cut goes through a plane of O₅, and leaves it partly filled, with O) and BN ending in B, N₂ at 0.9 Å, B₂ at 1.8 Å, N₂ at 2.7 Å, which ranks 0.33 J/m² behind: valence offset +2.69 eV, conduction offset +3.99 eV, dipole +1.60 eV and work of separation 2.64 J/m², with a bare ionisation energy of 7.27 eV for Gd₂Ti₂O₇, a bare ionisation energy of 6.18 eV for BN and B–O nearest across (its joined cell's furthest atom, of O, moved 2.09 Å; less sure, for a rearranged joined cell, a rearranged bare slab and an unsettled relaxation)", "in the same DFT with BN ending in B, N₂ at 0.9 Å, B₂ at 1.8 Å, N₂ at 2.7 Å, which ranks 0.44 J/m² behind: valence offset +2.76 eV, conduction offset +4.06 eV, dipole +0.03 eV and work of separation 2.69 J/m², with a bare ionisation energy of 6.18 eV for BN and B–O nearest across (its joined cell's furthest atom, of O, moved 2.32 Å; less sure, for next to no gap in the joined cell, a rearranged joined cell and the start of a reaction or of mixing)", "another pair of endings ties with the first, in this ranking or in the potential's alone, so its values could have come first"], "bonding": "shortest distance across 1.43 Å (B–O, the film's atom first); contacts within 1.17 times their covalent radii and 0.7 Å of both atoms' shortest: B–O 7.8 per nm² at 1.43–1.51 Å, N–Ti 1.9 per nm² at 1.91 Å, N–Gd 3.9 per nm² at 2.37–2.39 Å", "structure": {"cell_A": [[7.165, 0.0, 0.0], [0.0, 7.165, 0.0], [0.0, 0.0, 50.4]], "symbols": "O O Gd Ti O O O O O Gd Gd Ti Ti O O O O O O O Gd Gd Ti Ti O O O O O O O Gd Gd Ti Ti O O O O O O O Gd Gd Ti Ti O O O O O O O Gd Gd Ti Ti O O O O O O O Gd Gd Ti Ti O O O O O O O Gd Gd Ti Ti O O O O O Gd Ti O O N B B N N B B N N B B N N B B N N B B N N B B N N B B N N B B N N B B N N B B N N B B N N B B N N B B N N B B N N B B N N B B N N B B N N B B N N B B N N B B N N B B N N B B N N B B N N B B N N B B N N B B N N B B N N B B N N B B N N B B N N B B N N B B N", "substrate_atoms": 88, "positions_from_the_learned_potential_A": [[5.03, 2.01, 6.7], [5.03, 5.14, 6.7], [5.48, 7.16, 7.61], [4.95, 3.58, 7.6], [3.42, 3.58, 8.73], [3.85, 7.16, 8.95], [5.86, 4.88, 9.01], [5.86, 2.29, 9.02], [7.14, 7.16, 9.44], [3.68, 1.8, 10.11], [3.68, 5.37, 10.11], [6.97, 5.42, 10.29], [6.97, 1.73, 10.29], [0.04, 3.58, 11.07], [3.62, 3.58, 11.47], [1.58, 5.69, 11.23], [5.63, 1.47, 11.48], [1.58, 1.48, 11.23], [5.63, 5.7, 11.48], [3.61, 7.16, 11.99], [1.78, 3.58, 12.6], [5.35, 3.58, 12.72], [5.39, 0.0, 12.82], [1.89, 0.0, 12.58], [0.0, 0.0, 13.47], [-0.0, 3.58, 13.94], [2.12, 1.46, 13.94], [5.04, 5.7, 13.94], [2.12, 5.7, 13.94], [5.04, 1.46, 13.94], [3.58, 3.58, 14.4], [-0.0, 5.37, 15.2], [-0.0, 1.79, 15.2], [3.58, 1.79, 15.2], [3.58, 5.37, 15.2], [3.58, -0.0, 16.0], [0.0, 0.0, 16.47], [5.04, 2.12, 16.47], [2.12, 5.04, 16.47], [5.04, 5.04, 16.47], [2.12, 2.12, 16.47], [-0.0, 3.58, 16.94], [5.37, -0.0, 17.74], [1.79, -0.0, 17.74], [1.79, 3.58, 17.74], [5.37, 3.58, 17.74], [3.58, 3.58, 18.53], [3.58, -0.0, 19.0], [5.7, 5.04, 19.0], [1.46, 2.12, 19.0], [5.7, 2.12, 19.0], [1.46, 5.04, 19.0], [0.0, 0.0, 19.47], [3.58, 1.79, 20.27], [3.58, 5.37, 20.27], [-0.0, 5.37, 20.27], [-0.0, 1.79, 20.27], [-0.0, 3.58, 21.07], [3.58, 3.58, 21.54], [1.46, 5.7, 21.54], [5.7, 1.46, 21.54], [1.46, 1.46, 21.54], [5.7, 5.7, 21.54], [3.58, 7.16, 22.0], [1.73, 3.58, 22.7], [5.37, 3.56, 22.84], [5.46, 7.16, 22.79], [1.79, 7.16, 22.64], [0.02, 0.01, 23.47], [0.03, 3.58, 23.97], [2.05, 1.5, 24.03], [5.17, 5.63, 24.2], [2.04, 5.66, 24.01], [5.16, 1.52, 24.24], [3.61, 3.57, 24.45], [0.07, 5.44, 25.28], [0.1, 1.78, 25.34], [3.45, 1.73, 25.14], [3.45, 5.39, 25.11], [3.67, 7.15, 25.8], [0.49, 0.0, 26.38], [2.51, 4.95, 26.63], [2.39, 2.13, 26.69], [0.16, 3.66, 26.67], [2.32, 7.01, 27.7], [1.64, 3.52, 27.72], [2.42, 1.25, 29.4], [2.37, 4.78, 29.29], [2.4, 4.8, 43.7], [3.1, 5.5, 42.75], [1.7, 0.52, 42.75], [2.4, 6.59, 41.91], [0.61, 4.8, 41.91], [6.89, 0.31, 40.99], [1.49, 5.71, 40.99], [2.4, 4.8, 40.1], [0.61, 6.59, 40.09], [3.29, 5.69, 39.19], [1.5, 0.32, 39.19], [2.4, 6.59, 38.28], [0.61, 4.8, 38.28], [6.88, 0.32, 37.38], [1.5, 5.69, 37.38], [2.4, 4.8, 36.47], [0.61, 6.59, 36.47], [6.88, 5.69, 35.56], [1.5, 0.32, 35.56], [2.4, 6.59, 34.66], [0.61, 4.8, 34.66], [6.88, 0.32, 33.75], [1.5, 5.69, 33.75], [2.4, 4.8, 32.85], [0.6, 6.58, 32.85], [6.87, 5.66, 31.94], [1.52, 0.3, 31.96], [2.4, 6.58, 31.06], [0.59, 4.76, 31.03], [7.09, 0.07, 30.2], [1.48, 5.67, 30.09], [0.6, 6.5, 29.23], [5.98, 4.8, 43.7], [6.68, 5.5, 42.75], [5.28, 0.52, 42.75], [5.98, 6.59, 41.91], [4.19, 4.8, 41.91], [3.31, 0.31, 40.99], [5.07, 5.71, 40.99], [5.98, 4.8, 40.1], [4.19, 6.59, 40.09], [6.88, 5.69, 39.19], [5.08, 0.32, 39.19], [5.98, 6.59, 38.28], [4.19, 4.8, 38.28], [3.29, 0.32, 37.38], [5.08, 5.69, 37.38], [5.98, 4.8, 36.47], [4.19, 6.59, 36.47], [3.29, 5.69, 35.56], [5.08, 0.32, 35.56], [5.98, 6.59, 34.66], [4.19, 4.8, 34.66], [3.29, 0.32, 33.75], [5.08, 5.69, 33.75], [5.98, 4.8, 32.85], [4.2, 6.6, 32.85], [3.28, 5.71, 31.95], [5.1, 0.35, 31.95], [5.98, 6.59, 31.01], [4.2, 4.84, 31.02], [3.33, 0.36, 30.13], [4.85, 5.96, 30.18], [4.19, 6.71, 29.23], [2.4, 1.22, 43.7], [3.1, 1.91, 42.75], [1.7, 4.1, 42.75], [2.4, 3.01, 41.91], [0.61, 1.22, 41.91], [6.89, 3.89, 40.99], [1.49, 2.13, 40.99], [2.4, 1.22, 40.1], [0.61, 3.01, 40.09], [3.29, 2.11, 39.19], [1.5, 3.9, 39.19], [2.4, 3.01, 38.28], [0.61, 1.22, 38.28], [6.88, 3.9, 37.38], [1.5, 2.11, 37.38], [2.4, 1.22, 36.47], [0.61, 3.01, 36.47], [6.88, 2.11, 35.56], [1.5, 3.9, 35.56], [2.4, 3.01, 34.66], [0.61, 1.22, 34.66], [6.88, 3.9, 33.75], [1.5, 2.11, 33.75], [2.4, 1.22, 32.85], [0.6, 3.0, 32.85], [6.88, 2.07, 31.95], [1.52, 3.89, 31.96], [2.4, 3.01, 31.07], [0.59, 1.18, 31.04], [7.08, 3.67, 30.23], [1.52, 2.08, 30.14], [0.6, 2.91, 29.24], [5.98, 1.22, 43.7], [6.68, 1.91, 42.75], [5.28, 4.1, 42.75], [5.98, 3.01, 41.91], [4.19, 1.22, 41.91], [3.31, 3.89, 40.99], [5.07, 2.13, 40.99], [5.98, 1.22, 40.1], [4.19, 3.01, 40.09], [6.88, 2.11, 39.19], [5.08, 3.9, 39.19], [5.98, 3.01, 38.28], [4.19, 1.22, 38.28], [3.29, 3.9, 37.38], [5.08, 2.11, 37.38], [5.98, 1.22, 36.47], [4.19, 3.01, 36.47], [3.29, 2.11, 35.56], [5.08, 3.9, 35.56], [5.98, 3.01, 34.66], [4.19, 1.22, 34.66], [3.29, 3.9, 33.75], [5.08, 2.11, 33.75], [5.98, 1.22, 32.85], [4.2, 3.02, 32.85], [3.28, 2.13, 31.96], [5.08, 3.94, 31.93], [5.98, 3.01, 31.01], [4.21, 1.26, 31.06], [3.32, 3.93, 30.06], [4.86, 2.35, 30.2], [4.22, 3.1, 29.25]], "relaxed_positions_A": [[5.03, 2.01, 6.7], [5.03, 5.14, 6.7], [5.48, 7.16, 7.61], [4.95, 3.58, 7.6], [3.42, 3.58, 8.73], [3.85, 7.16, 8.95], [5.86, 4.88, 9.01], [5.86, 2.29, 9.02], [7.14, 7.16, 9.44], [3.68, 1.8, 10.11], [3.68, 5.37, 10.11], [6.97, 5.42, 10.29], [6.97, 1.73, 10.29], [0.04, 3.58, 11.07], [3.62, 3.58, 11.47], [1.58, 5.69, 11.23], [5.63, 1.47, 11.48], [1.58, 1.48, 11.23], [5.63, 5.7, 11.48], [3.61, 7.16, 11.99], [1.78, 3.58, 12.6], [5.35, 3.58, 12.72], [5.39, 0.0, 12.82], [1.89, 0.0, 12.58], [0.0, 0.0, 13.47], [0.0, 3.58, 13.94], [2.12, 1.46, 13.94], [5.04, 5.7, 13.94], [2.12, 5.7, 13.94], [5.04, 1.46, 13.94], [3.58, 3.58, 14.4], [0.0, 5.37, 15.2], [0.0, 1.79, 15.2], [3.58, 1.79, 15.2], [3.58, 5.37, 15.2], [3.58, 0.0, 16.0], [0.0, 0.0, 16.47], [5.04, 2.12, 16.47], [2.12, 5.04, 16.47], [5.04, 5.04, 16.47], [2.12, 2.12, 16.47], [0.0, 3.58, 16.94], [5.37, 0.0, 17.74], [1.79, 0.0, 17.74], [1.79, 3.58, 17.74], [5.37, 3.58, 17.74], [3.58, 3.58, 18.53], [3.58, 0.0, 19.0], [5.7, 5.04, 19.0], [1.46, 2.12, 19.0], [5.7, 2.12, 19.0], [1.46, 5.04, 19.0], [0.0, 0.0, 19.47], [3.58, 1.79, 20.27], [3.58, 5.37, 20.27], [0.0, 5.37, 20.27], [0.0, 1.79, 20.27], [0.0, 3.58, 21.07], [3.58, 3.58, 21.54], [1.46, 5.7, 21.54], [5.7, 1.46, 21.54], [1.46, 1.46, 21.54], [5.7, 5.7, 21.54], [3.58, 7.16, 22.0], [1.74, 3.57, 22.75], [5.38, 3.55, 22.86], [5.44, 7.16, 22.84], [1.79, 7.16, 22.68], [0.02, 0.0, 23.46], [0.04, 3.56, 24.02], [2.06, 1.47, 24.06], [5.15, 5.63, 24.2], [2.05, 5.66, 24.03], [5.15, 1.49, 24.23], [3.61, 3.55, 24.47], [0.07, 5.41, 25.37], [0.11, 1.79, 25.44], [3.45, 1.72, 25.2], [3.45, 5.37, 25.16], [3.67, 7.13, 25.82], [0.48, -0.01, 26.45], [2.48, 4.93, 26.65], [2.4, 2.11, 26.71], [0.2, 3.64, 26.75], [2.31, 7.01, 27.8], [1.69, 3.51, 27.86], [2.33, 1.38, 29.44], [2.29, 4.93, 29.32], [2.32, 4.93, 43.77], [3.02, 5.63, 42.81], [1.62, 0.65, 42.81], [2.32, 6.73, 41.98], [0.53, 4.93, 41.98], [6.81, 0.44, 41.06], [1.41, 5.84, 41.06], [2.32, 4.93, 40.17], [0.53, 6.73, 40.16], [3.21, 5.83, 39.26], [1.42, 0.46, 39.26], [2.32, 6.73, 38.35], [0.53, 4.93, 38.35], [6.8, 0.46, 37.45], [1.42, 5.83, 37.45], [2.32, 4.93, 36.54], [0.53, 6.73, 36.54], [6.8, 5.83, 35.63], [1.42, 0.46, 35.63], [2.32, 6.73, 34.73], [0.53, 4.93, 34.73], [6.8, 0.46, 33.82], [1.42, 5.83, 33.82], [2.32, 4.93, 32.93], [0.52, 6.71, 32.92], [6.79, 5.8, 32.01], [1.44, 0.43, 32.01], [2.32, 6.72, 31.12], [0.52, 4.89, 31.11], [7.0, 0.2, 30.26], [1.39, 5.8, 30.15], [0.49, 6.62, 29.3], [5.9, 4.93, 43.77], [6.6, 5.63, 42.81], [5.2, 0.65, 42.81], [5.9, 6.73, 41.98], [4.11, 4.93, 41.98], [3.23, 0.44, 41.06], [4.99, 5.84, 41.06], [5.9, 4.93, 40.17], [4.11, 6.73, 40.16], [6.8, 5.83, 39.26], [5.01, 0.46, 39.26], [5.9, 6.73, 38.35], [4.11, 4.93, 38.35], [3.21, 0.46, 37.45], [5.01, 5.83, 37.45], [5.9, 4.93, 36.54], [4.11, 6.73, 36.54], [3.21, 5.83, 35.63], [5.01, 0.46, 35.63], [5.9, 6.73, 34.73], [4.11, 4.93, 34.73], [3.21, 0.46, 33.82], [5.01, 5.83, 33.82], [5.9, 4.93, 32.92], [4.11, 6.74, 32.92], [3.2, 5.85, 32.01], [5.01, 0.49, 32.01], [5.9, 6.73, 31.08], [4.12, 4.98, 31.09], [3.26, 0.51, 30.18], [4.79, 6.09, 30.25], [4.15, 6.86, 29.29], [2.32, 1.35, 43.77], [3.02, 2.05, 42.81], [1.62, 4.24, 42.81], [2.32, 3.14, 41.98], [0.53, 1.35, 41.98], [6.81, 4.02, 41.06], [1.41, 2.26, 41.06], [2.32, 1.35, 40.17], [0.53, 3.14, 40.16], [3.21, 2.25, 39.26], [1.42, 4.04, 39.26], [2.32, 3.14, 38.35], [0.53, 1.35, 38.35], [6.8, 4.04, 37.45], [1.42, 2.25, 37.45], [2.32, 1.35, 36.54], [0.53, 3.14, 36.54], [6.8, 2.25, 35.63], [1.42, 4.04, 35.63], [2.32, 3.14, 34.73], [0.53, 1.35, 34.73], [6.8, 4.04, 33.82], [1.42, 2.25, 33.82], [2.32, 1.35, 32.92], [0.52, 3.13, 32.92], [6.8, 2.21, 32.01], [1.45, 4.01, 32.02], [2.32, 3.14, 31.12], [0.51, 1.31, 31.1], [7.0, 3.82, 30.3], [1.44, 2.2, 30.21], [0.53, 3.06, 29.32], [5.9, 1.35, 43.77], [6.6, 2.05, 42.81], [5.2, 4.24, 42.81], [5.9, 3.14, 41.98], [4.11, 1.35, 41.98], [3.23, 4.02, 41.06], [4.99, 2.26, 41.06], [5.9, 1.35, 40.17], [4.11, 3.14, 40.16], [6.8, 2.25, 39.26], [5.01, 4.04, 39.26], [5.9, 3.14, 38.35], [4.11, 1.35, 38.35], [3.21, 4.04, 37.45], [5.01, 2.25, 37.45], [5.9, 1.35, 36.54], [4.11, 3.14, 36.54], [3.21, 2.25, 35.63], [5.01, 4.04, 35.63], [5.9, 3.14, 34.73], [4.11, 1.35, 34.73], [3.21, 4.04, 33.82], [5.01, 2.25, 33.82], [5.9, 1.35, 32.92], [4.12, 3.16, 32.92], [3.21, 2.27, 32.02], [5.0, 4.08, 32.0], [5.9, 3.14, 31.06], [4.13, 1.41, 31.11], [3.26, 4.08, 30.1], [4.77, 2.5, 30.23], [4.14, 3.26, 29.26]], "largest_force_eV_per_A": 0.24}, "notes_on_the_results": {"warnings": ["Gd₂Ti₂O₇'s bare levels, and so the dipole, are those of its partly filled plane, and may be far from a real surface's. So may the line-up, where the crystals hardly bond.", "The slab of BN carries a field, by which its levels are put 0.34 eV higher at the interface than in its middle. The values are less sure for that.", "Alone, the slab of BN has states deep in its gap, as a face that isn't fully reconstructed does. Its bare levels, the dipole and the work may therefore be far from a real surface's, and so may the line-up where the crystals hardly bond.", "The joined cell has next to no gap in r²SCAN, so the offsets depend on how the states there are filled.", "The crystals have begun to react or mix, and the values include that. These atoms have lost at least half of their shortest bonds to their own crystal, and are bonded to the other: 1 O of Gd₂Ti₂O₇ (from Ti to B).", "Relaxation hadn't settled in the joined cell (0.24 eV/Å)."]}, "run_times": ["structure search with the learned potential PET-MAD and D3 (216 atoms): 720 s on 16 vCPUs (Intel Xeon).", "r²SCAN+rVV10 potentials and edges of a bulk crystal in our DFT code (22 atoms): 9 s on 16 vCPUs (AMD EPYC).", "HSE06 band edges of a bulk crystal in our DFT code (22 atoms): 91 s on 60 vCPUs (AMD EPYC).", "r²SCAN+rVV10 potentials and edges of a bulk crystal in our DFT code (2 atoms): 5 s on 16 vCPUs (AMD EPYC).", "HSE06 band edges of a bulk crystal in our DFT code (2 atoms): 6 s on 16 vCPUs (AMD EPYC).", "r²SCAN+rVV10 relaxation of a slab in our DFT code, 11 runs (88 to 216 atoms): 257 to 5,623 s each on 16 vCPUs (Intel Xeon).", "r²SCAN+rVV10 single point of a slab in our DFT code, 5 runs (88 to 216 atoms): 334 to 15,728 s each on 16 vCPUs (AMD EPYC, Intel Xeon).", "r²SCAN+rVV10 relaxation of a slab in our DFT code, 2 runs (128 atoms): 170 to 188 s each on 16 vCPUs (Intel Xeon).", "r²SCAN+rVV10 single point of a slab in our DFT code, 2 runs (128 atoms): 53 to 69 s each on 16 vCPUs (Intel Xeon)."]}